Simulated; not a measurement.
{"property": "segregation of a dopant, solute or vacancy to a planar fault", "host": "SiC", "host_structure": "4H", "fault": "quadruple Shockley stacking fault (4,4) on (0 0 0 1)", "guest": "In on a site of Si, at a charge of −1", "series": ["Guests on sites of Si at the quadruple Shockley stacking fault (4,4) on (0 0 0 1) in 4H-SiC"], "definition": "A segregation energy is that of the cell with the guest at a site, less that with it at the reference, 14.2 Å from the fault's middle. A negative one means that the fault binds the guest. The fault's numbers are Zhdanov's, counted towards the Si face. The cell has a uniform background of opposite charge, and no free carriers. The record is for this charge alone, which needn't be the stable one. The fault is polar: in r²SCAN an electron's potential energy steps by −0.251 eV across it, as the height rises towards the cation face. So a negative guest lies 0.251 eV higher anywhere below the fault, until free carriers screen the step. Its energies are shifted to count from the crystal on the other side, with the repeated cell's own field taken out. Every method takes r²SCAN's step, so they agree more than they otherwise would. The perfect crystal has two unlike sites, and the reference is the lower, which is hexagonal. Far from the fault the cubic one lies 0.035 eV higher in r²SCAN, and that much of such a site's energy isn't the fault's doing.", "method": "r²SCAN in VASP 6.6.1, with plane waves and PAW, in a fixed periodic cell of 288 sites, in which the faults lie 30 Å apart and the guest 10.7 Å from its images. The learned potential PET-MAD, which knows no charge, relaxed 24 starts, with the guest or its neighbours pushed off each site. r²SCAN relaxed every atom, from each ideal site, shaken and without symmetry. It took the PAW files C, Si and In_d, and our own optimiser moved the atoms. Any Bader charges are critic2's, on VASP's grid, and any moments are within the PAW spheres. The plane waves had a cutoff of 500 eV, with Gaussian smearing of 0.01 eV, and energies are taken to zero width. The k-mesh was 2×2×1, shifted off Γ. Each final structure was run with and without spin, unless it had closed shells and a gap of over 0.4 eV, and the lower state kept. HSE06 and PBEsol repeated the main sites as single points on r²SCAN's structures, at 500 and 500 eV. The structures were scaled by 1.001 for PBEsol, which brings the pure host to that functional's own volume. HSE06 began from r²SCAN's spin, at the one k-point (¼, ¼, ¼) and with a coarser grid for the orbitals, and its energies add r²SCAN's change from those to its own mesh and grid. There is no spin–orbit coupling, and no vibration or temperature. Neighbours are listed out to 2.30 Å, or to 1.22 times the nearest one's distance if that is more. The clean fault's and the perfect crystal's values are from smaller cells, with their own meshes and cutoffs. VASP's warning BRMIX is harmless where it comes from starting a charged cell with neutral atoms' densities.", "known_errors": "No segregation energy has been checked against a measurement. Wider or longer cells moved ten guests' energies by 0.003 eV (3%) on average, and at most by 0.019. A search with about three times the starts, and harder shakes, changed one of 32 cases drawn at random by over 0.01 eV: an interstitial H, by 0.08. None of those guests had a lone pair. Any checks and tests that are quoted were made in another program, our DFT code, on like cells. On 33 cases in semiconductors, the two programs' segregation energies differed on average by 0.005 eV (2%) in r²SCAN and 0.004 (2%) in HSE06, and at most by 0.04 of 1.5 eV.", "segregation_energy_on_the_site_nearest_the_fault's_middle_eV": {"r2SCAN": 0.124, "HSE06": 0.124, "PBEsol": 0.122}, "agreement": "The methods agree on the sign. They span 0.002, or 2% of their mean size.", "sites": [{"height_ang": -0.95, "segregation_energy_eV": {"r2SCAN": 0.124, "HSE06": 0.124, "PBEsol": 0.122}, "r2SCAN": {"without_the_guest": {"stacking": "hexagonal", "neighbours_ang": "3 C at 1.885, 1 C at 1.893"}, "neighbours_ang": "3 C at 2.122, 1 C at 2.131", "move_off_the_site_ang": 0.0, "bader_charge_e": 1.2, "gap_on_a_mesh_that_misses_the_band_edges_eV": 2.1}}, {"height_ang": 1.57, "segregation_energy_eV": {"r2SCAN": 0.167, "HSE06": 0.173, "PBEsol": 0.181}, "r2SCAN": {"without_the_guest": {"stacking": "cubic", "neighbours_ang": "4 C at 1.884"}, "neighbours_ang": "4 C at 2.127", "move_off_the_site_ang": 0.01, "bader_charge_e": 1.2, "gap_on_a_mesh_that_misses_the_band_edges_eV": 2.16}}, {"height_ang": -3.46, "segregation_energy_eV": {"r2SCAN": 0.21}, "r2SCAN": {"without_the_guest": {"stacking": "cubic", "neighbours_ang": "4 C at 1.884"}, "neighbours_ang": "3 C at 2.119, 1 C at 2.130", "move_off_the_site_ang": 0.0, "bader_charge_e": 1.2, "gap_on_a_mesh_that_misses_the_band_edges_eV": 2.0}}, {"height_ang": 4.09, "segregation_energy_eV": {"r2SCAN": 0.153}, "r2SCAN": {"without_the_guest": {"stacking": "cubic", "neighbours_ang": "3 C at 1.883, 1 C at 1.888"}, "neighbours_ang": "3 C at 2.120, 1 C at 2.129", "move_off_the_site_ang": 0.0, "bader_charge_e": 1.2, "gap_on_a_mesh_that_misses_the_band_edges_eV": 2.08}}, {"height_ang": -13.53, "segregation_energy_eV": {"r2SCAN": 0.286}, "r2SCAN": {"without_the_guest": {"stacking": "cubic", "neighbours_ang": "4 C at 1.884"}, "neighbours_ang": "4 C at 2.126", "move_off_the_site_ang": 0.01, "bader_charge_e": 1.2, "gap_on_a_mesh_that_misses_the_band_edges_eV": 1.94}}, {"height_ang": 14.15, "role": "the reference", "stands_at_eV": 0.0, "r2SCAN": {"without_the_guest": {"stacking": "hexagonal", "neighbours_ang": "3 C at 1.885, 1 C at 1.892"}, "neighbours_ang": "3 C at 2.121, 1 C at 2.129", "move_off_the_site_ang": 0.01, "bader_charge_e": 1.2, "gap_on_a_mesh_that_misses_the_band_edges_eV": 1.98}}], "clean_fault_r2SCAN": {"energy_mJ_per_m2": -4.2, "expansion_along_the_normal_ang": -0.015, "volume_for_each_site_ang3": 10.31}, "perfect_crystal_r2SCAN": {"space_group": "P6_3mc (186)", "unstrained_cell_to_which_the_indices_refer": {"a_ang": 3.076, "b_ang": 3.076, "c_ang": 10.071, "alpha": 90.0, "beta": 90.0, "gamma": 120.0}, "bulk_modulus_at_fixed_shape_and_sites_GPa": 228, "unstrained_gap_on_its_own_denser_mesh_eV": 2.61}, "structures_r2SCAN": {"about": "The atoms are those nearest the guest, in Å from it, with z along the fault's normal.", "cell_ang": [[9.228, -5.328, 0.0], [0.0, 10.655, 0.0], [0.0, 0.0, 30.199]], "at_a_height_of_-0.95_ang": ["In 0.000 0.000 0.000", "C -1.729 -0.998 -0.718", "C 0.000 1.997 -0.718", "C 1.729 -0.998 -0.718", "C 0.000 0.000 2.131", "Si 1.532 2.703 -0.019", "Si 3.107 -0.025 -0.019", "Si -1.575 -2.679 -0.019", "Si 1.575 -2.679 -0.019", "Si -3.107 -0.025 -0.019", "Si -1.532 2.703 -0.019", "Si -1.541 -0.890 2.558", "Si 0.000 1.780 2.558", "Si 1.541 -0.890 2.558", "Si -1.569 -0.906 -2.539", "Si 0.000 1.812 -2.539", "Si 1.569 -0.906 -2.539"], "at_the_reference": ["In 0.000 0.000 0.000", "C -1.728 -0.998 -0.719", "C 0.000 1.996 -0.719", "C 1.729 -0.998 -0.719", "C 0.000 0.000 2.129", "Si 1.532 2.703 -0.020", "Si 3.107 -0.025 -0.020", "Si -1.575 -2.678 -0.020", "Si 1.575 -2.678 -0.020", "Si -3.107 -0.025 -0.020", "Si -1.532 2.703 -0.020", "Si -1.541 -0.890 2.556", "Si 1.541 -0.890 2.556", "Si 0.000 1.779 2.556", "Si -1.569 -0.906 -2.540", "Si 1.570 -0.906 -2.540", "Si 0.000 1.812 -2.540"]}, "run_times": ["r²SCAN relaxation of the perfect crystal, in VASP (8 atoms): 614 s on 16 vCPUs (AMD EPYC).", "r²SCAN relaxation of a fault, with single points of it and of the perfect crystal, in VASP, 2 runs (24 to 48 atoms): 314 to 863 s each on 32 vCPUs (AMD EPYC).", "a search of a guest's sites and forms on the learned potential PET-MAD (288 atoms): 172 s on 16 vCPUs (AMD EPYC).", "r²SCAN runs of the wide cell without a guest, in VASP, 2 runs (288 atoms): 934 to 7,071 s each on 32 vCPUs (AMD EPYC).", "r²SCAN relaxation and single point of a guest at one site, in VASP, 6 runs (288 atoms): 5,062 to 7,568 s each on 32 vCPUs (AMD EPYC, Intel Xeon).", "HSE06 single points on r²SCAN's structures, in VASP, 3 runs (288 atoms): 2,913 to 3,514 s each on 32 vCPUs (AMD EPYC, Intel Xeon).", "PBEsol search for the perfect crystal's volume, in VASP (8 atoms): 41 s on 16 vCPUs (AMD EPYC).", "PBEsol single points on r²SCAN's structures, in VASP, 3 runs (288 atoms): 464 to 607 s each on 32 vCPUs (AMD EPYC)."]}